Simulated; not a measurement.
{"material": "F-43m AlP(110) on Pnma SrTa₂O₆(001)", "family": "junctions of semiconductors and insulators", "design": {"substrate": "SrTa2O6", "film": "AlP", "fit": 1}, "method": "One abrupt interface between two stoichiometric slabs in vacuum, at 0 K, with the film strained to the substrate. Indices are on the axes of each space group's standard setting. Each crystal was relaxed beforehand in r²SCAN+rVV10 in VASP. The learned potential PET-MAD ranked its faces and endings, and with D3 chose the arrangement, and but for magnetic metals and some other magnets set the film's thinning and inner displacements and each slab's far face, which DFT holds as they are. r²SCAN+rVV10 in our DFT code (PAW, 480 eV, dipole correction) relaxed up to 6 Å on each side of the interface, and the same atoms of each slab alone, for up to three pairs of endings. The values are those of the pair with the highest work of separation less the cost of its two cuts, which is the potential's less what the bare slabs gain in DFT. Band edges are those of the unstrained bulk crystals in HSE06, plus any spin–orbit shift from r²SCAN in VASP, lined up by the atoms' potentials in each slab's middle, and followed to the interface along any field there.", "check_against_measurements": {"summary": "The valence offsets were compared with published measurements on 103 pairs, whatever face was measured, and the conduction offsets on 40, many of them derived from measured gaps. They were 0.91 and 0.93 eV off (root mean square). Half of the valence offsets were within 0.38 eV, but 19 missed by over 1 eV, and the worst by 3.9 eV. Sorted afterwards, those with a face that is said to be made neutral by a partly filled plane, or with a warning of a field, did no better than predicting no change, and those with a gap of over 6 eV were about 1.2 eV off. The work and the dipole are unchecked. About a fifth of the library was added after this comparison: most of its magnets, ordered alloys and semimetals, every crystal of over 24 atoms, and those with Pr, Nd or a noble gas.", "properties": {"valence offset": {"bar": "missed, with a mean error in a change of 0.92 eV, against a bar of 0.35 and 1.76 for predicting no change", "least_change_taken_as_resolved": "0.95 eV"}, "conduction offset": {"bar": "missed, with a mean error in a change of 0.70 eV, against a bar of 0.35 and 1.42 for predicting no change", "least_change_taken_as_resolved": "0.95 eV"}}}, "known_limit": "Our DFT code often warns that a k-mesh, which is shifted off Γ, lacks the crystal's symmetry. For 107 bulk crystals with that warning, the HSE06 gaps were within 0.1 eV of VASP's. Its effect on the slabs is untested.", "warnings": ["Only those faces of SrTa₂O₆ that have small cells were tried, so it may have one of lower energy.", "Nothing tests how far the two crystals would react in time, or whether this interface could be grown. Other faces, endings or oxygen contents can give very different values."], "caution": "Some of these results are doubtful; see the notes after them.", "substrate": {"formula": "SrTa2O6", "space_group": "Pnma", "lattice_lengths_A": [11.004, 7.622, 5.608], "face": "(001)", "cells_in_the_ending": 1, "outer_planes_before_relaxing": "O₂, O₃ at 0.4 Å, SrTa₂O at 1.0 Å, SrTa₂O at 1.4 Å", "on_the_relaxed_bare_face": "each element's outermost atom lies at a depth of 0.0 Å for O, 1.0 Å for Ta and 1.1 Å for Sr", "hse06_gap_eV": 4.8, "r2scan_rvv10_gap_without_spin_orbit_coupling_eV": 3.81, "spin_orbit_coupling_included": true, "bare_ionisation_energy_eV": 7.61, "bare_electron_affinity_eV": 2.81}, "film": {"formula": "AlP", "space_group": "F-43m", "lattice_lengths_A": [5.464, 5.464, 5.464], "face": "(110)", "cells_in_the_ending": 1, "outer_planes_before_relaxing": "AlP, AlP at 1.9 Å", "on_the_relaxed_bare_face": "each element's outermost atom lies at a depth of 0.0 Å for P and 0.6 Å for Al", "note": "The lattice lengths are the unstrained crystal's, and the bare levels the strained film's.", "hse06_gap_eV": 2.27, "r2scan_rvv10_gap_without_spin_orbit_coupling_eV": 1.86, "spin_orbit_coupling_included": false, "bare_ionisation_energy_eV": 6.27, "bare_electron_affinity_eV": 4.01}, "fit": "4 cells of AlP(110) on 1 of SrTa₂O₆(001), with [1-10] along [010], in 83.9 Å² and 206 atoms; the film is strained by +0.7% and −1.4% in the plane and +0.1% along its normal", "values": {"valence_offset_eV": 2.82, "conduction_offset_eV": 0.29, "work_of_separation_J_per_m2": 0.81, "shortest_distance_across_A": 1.83, "interface_dipole_eV": 1.48, "alignment": "staggered (type II), with the lower conduction edge in SrTa₂O₆ and the higher valence edge in AlP"}, "standard_errors": {}, "definitions": {"valence_offset_eV": "The film's valence edge less the substrate's.", "conduction_offset_eV": "The film's conduction edge less the substrate's.", "work_of_separation_J_per_m2": "The energy to part the interface into two relaxed slabs, with the film still strained.", "shortest_distance_across_A": "The shortest distance between an atom of the substrate and one of the film.", "interface_dipole_eV": "How far joining raises the film's levels against the substrate's, from where a common vacuum level puts them."}, "search": ["the learned potential PET-MAD, with D3's dispersion, relaxed 32 placings, and has a work of separation of 0.82 J/m² for this one", "SrTa₂O₆ ends, before relaxing and in one cell of its face, in O₂, O₃ at 0.4 Å, SrTa₂O at 1.0 Å, SrTa₂O at 1.4 Å", "AlP ends, before relaxing and in one cell of its face, in AlP, AlP at 1.9 Å"], "other_endings": [], "bonding": "shortest distance across 1.83 Å (Al–O, the film's atom first); contacts within 1.17 times their covalent radii and 0.7 Å of both atoms' shortest: Al–O 2.4 per nm² at 1.83 Å, P–Sr 1.2 per nm² at 3.50 Å", "structure": {"cell_A": [[7.622, 0.0, 0.0], [0.0, 11.004, 0.0], [0.0, 0.0, 51.84]], "symbols": "O O O O O Sr Ta Ta O O Ta Ta Sr O O O O O O O O O O Sr Ta Ta O O Ta Ta Sr O O O O O O O O O O Sr Ta Ta O O Ta Ta Sr O O O O O O O O O O Sr Ta Ta O O Ta Ta Sr O O O O O O O O O O Sr Ta Ta O O Ta Ta Sr O O O O O O O O O O Sr Ta Ta O O Ta Ta Sr O O O O O O O O O O Sr Ta Ta O O Ta Ta Sr O O O O O Al P Al P Al P Al P Al P Al P Al P Al P Al P Al P Al P Al P Al P Al P Al P Al P Al P Al P Al P Al P Al P Al P Al P Al P Al P Al P Al P Al P Al P Al P Al P Al P Al P Al P Al P Al P Al P Al P Al P Al P", "substrate_atoms": 126, "positions_from_the_learned_potential_A": [[7.49, 0.22, 6.68], [3.93, 0.22, 6.68], [1.91, 9.26, 6.99], [3.98, 3.35, 7.13], [7.45, 3.35, 7.12], [1.91, 5.9, 7.83], [0.06, 9.56, 7.65], [3.75, 9.56, 7.65], [1.9, 1.53, 8.01], [5.72, 9.22, 7.52], [7.61, 1.73, 7.91], [3.83, 1.73, 7.91], [5.72, 4.84, 8.11], [3.55, 7.7, 8.47], [0.26, 7.7, 8.47], [5.71, 1.45, 8.48], [0.22, 10.49, 9.19], [3.59, 10.49, 9.19], [0.26, 5.18, 9.38], [3.55, 5.18, 9.38], [5.72, 6.85, 9.82], [3.57, 2.3, 9.87], [0.24, 2.3, 9.87], [5.72, 10.75, 10.44], [7.58, 7.1, 10.36], [3.86, 7.09, 10.36], [5.72, 3.94, 10.47], [1.91, 7.1, 10.65], [0.03, 3.92, 10.83], [3.78, 3.92, 10.83], [1.9, 0.52, 10.76], [4.2, 8.65, 11.39], [7.24, 8.65, 11.39], [1.91, 4.04, 11.4], [7.39, 5.79, 11.82], [4.05, 5.79, 11.82], [7.36, 0.27, 12.19], [4.08, 0.27, 12.19], [1.91, 9.58, 12.63], [4.19, 3.16, 12.64], [7.24, 3.16, 12.64], [1.91, 5.94, 13.2], [0.03, 9.44, 13.21], [3.78, 9.44, 13.21], [1.91, 1.62, 13.24], [5.72, 9.39, 13.6], [7.59, 1.57, 13.63], [3.84, 1.57, 13.63], [5.72, 5.07, 13.63], [3.43, 7.84, 14.2], [0.38, 7.84, 14.2], [5.72, 1.43, 14.21], [0.26, 10.74, 14.64], [3.55, 10.74, 14.64], [0.26, 5.24, 15.0], [3.55, 5.24, 15.0], [5.72, 6.93, 15.43], [3.43, 2.34, 15.44], [0.38, 2.34, 15.44], [5.72, 10.57, 16.01], [7.59, 7.07, 16.01], [3.84, 7.07, 16.01], [5.72, 3.89, 16.04], [1.91, 7.12, 16.41], [0.03, 3.93, 16.43], [3.78, 3.93, 16.43], [1.91, 0.44, 16.44], [4.19, 8.66, 17.0], [7.24, 8.66, 17.0], [1.91, 4.07, 17.01], [7.36, 5.77, 17.45], [4.08, 5.77, 17.45], [7.36, 0.27, 17.8], [4.08, 0.27, 17.8], [1.91, 9.58, 18.24], [4.19, 3.16, 18.25], [7.24, 3.16, 18.25], [1.91, 5.94, 18.81], [0.03, 9.44, 18.81], [3.78, 9.44, 18.81], [1.91, 1.62, 18.84], [5.72, 9.39, 19.21], [7.59, 1.57, 19.24], [3.84, 1.57, 19.24], [5.72, 5.07, 19.24], [3.43, 7.84, 19.81], [0.38, 7.84, 19.81], [5.72, 1.43, 19.82], [0.26, 10.74, 20.25], [3.55, 10.74, 20.25], [0.24, 5.24, 20.62], [3.56, 5.24, 20.62], [5.72, 6.96, 21.09], [3.44, 2.35, 21.06], [0.37, 2.36, 21.06], [5.72, 10.5, 21.59], [7.61, 7.05, 21.6], [3.82, 7.05, 21.6], [5.72, 3.87, 21.68], [1.91, 7.04, 22.04], [0.02, 3.93, 22.09], [3.81, 3.93, 22.09], [1.91, 0.43, 21.97], [4.06, 8.72, 22.52], [7.37, 8.72, 22.52], [1.91, 4.12, 22.6], [7.32, 5.78, 23.08], [4.11, 5.78, 23.08], [7.38, 0.37, 23.35], [4.05, 0.37, 23.35], [1.9, 9.69, 23.93], [4.06, 3.15, 23.9], [7.37, 3.15, 23.9], [1.9, 5.88, 24.41], [0.05, 9.29, 24.41], [3.77, 9.28, 24.41], [1.91, 1.62, 24.85], [5.72, 9.29, 24.47], [7.55, 1.49, 24.78], [3.88, 1.48, 24.78], [5.72, 6.44, 24.97], [3.55, 7.62, 25.08], [0.26, 7.62, 25.08], [5.72, 1.53, 25.41], [0.09, 10.73, 25.88], [3.71, 10.73, 25.88], [5.71, 1.88, 44.54], [3.8, 0.76, 45.16], [3.81, 10.54, 43.14], [5.71, 3.66, 43.04], [5.71, 2.28, 41.1], [3.8, 0.88, 41.15], [3.8, 10.55, 39.2], [5.71, 3.66, 39.2], [5.7, 2.29, 37.27], [3.8, 0.91, 37.27], [3.8, 10.55, 35.33], [5.71, 3.66, 35.33], [5.7, 2.29, 33.4], [3.8, 0.91, 33.4], [3.81, 10.62, 31.4], [5.71, 3.57, 31.41], [5.71, 2.29, 29.34], [3.81, 0.87, 29.32], [3.8, 10.13, 27.6], [5.7, 3.84, 27.43], [5.71, 7.38, 44.54], [3.8, 6.26, 45.16], [3.81, 5.04, 43.14], [5.71, 9.16, 43.04], [5.71, 7.78, 41.1], [3.8, 6.38, 41.15], [3.8, 5.05, 39.2], [5.71, 9.16, 39.2], [5.7, 7.8, 37.27], [3.8, 6.41, 37.27], [3.8, 5.05, 35.33], [5.71, 9.16, 35.33], [5.7, 7.8, 33.4], [3.8, 6.41, 33.4], [3.8, 4.95, 31.56], [5.7, 9.22, 31.51], [5.71, 7.81, 29.62], [3.79, 6.45, 29.78], [3.77, 4.81, 28.21], [5.71, 8.8, 27.58], [1.9, 1.88, 44.54], [7.61, 0.76, 45.16], [7.62, 10.54, 43.14], [1.9, 3.66, 43.04], [1.9, 2.28, 41.1], [7.61, 0.88, 41.15], [7.61, 10.55, 39.2], [1.89, 3.66, 39.2], [1.89, 2.29, 37.27], [7.61, 0.91, 37.27], [7.61, 10.55, 35.33], [1.89, 3.66, 35.33], [1.89, 2.29, 33.4], [7.61, 0.91, 33.4], [7.61, 10.62, 31.4], [1.9, 3.56, 31.4], [1.9, 2.24, 29.35], [7.59, 0.87, 29.33], [7.62, 10.13, 27.6], [1.89, 3.74, 27.4], [1.9, 7.38, 44.54], [7.61, 6.26, 45.16], [7.62, 5.04, 43.14], [1.9, 9.16, 43.04], [1.9, 7.78, 41.1], [7.61, 6.38, 41.15], [7.61, 5.05, 39.2], [1.89, 9.16, 39.2], [1.89, 7.8, 37.27], [7.61, 6.41, 37.27], [7.61, 5.05, 35.33], [1.89, 9.16, 35.33], [1.89, 7.8, 33.4], [7.61, 6.41, 33.4], [7.61, 4.95, 31.56], [1.89, 9.24, 31.52], [1.9, 7.82, 29.65], [7.62, 6.45, 29.78], [0.01, 4.81, 28.21], [1.9, 8.85, 27.66]], "relaxed_positions_A": [[7.49, 0.22, 6.68], [3.93, 0.22, 6.68], [1.91, 9.26, 6.99], [3.98, 3.35, 7.13], [7.45, 3.35, 7.12], [1.91, 5.9, 7.83], [0.06, 9.56, 7.65], [3.75, 9.56, 7.65], [1.9, 1.53, 8.01], [5.72, 9.22, 7.52], [7.61, 1.73, 7.91], [3.83, 1.73, 7.91], [5.72, 4.84, 8.11], [3.55, 7.7, 8.47], [0.26, 7.7, 8.47], [5.71, 1.45, 8.48], [0.22, 10.49, 9.19], [3.59, 10.49, 9.19], [0.26, 5.18, 9.38], [3.55, 5.18, 9.38], [5.72, 6.85, 9.82], [3.57, 2.3, 9.87], [0.24, 2.3, 9.87], [5.72, 10.75, 10.44], [7.58, 7.1, 10.36], [3.86, 7.09, 10.36], [5.72, 3.94, 10.47], [1.91, 7.1, 10.65], [0.03, 3.92, 10.83], [3.78, 3.92, 10.83], [1.9, 0.52, 10.76], [4.2, 8.65, 11.39], [7.24, 8.65, 11.39], [1.91, 4.04, 11.4], [7.39, 5.79, 11.82], [4.05, 5.79, 11.82], [7.36, 0.27, 12.19], [4.08, 0.27, 12.19], [1.91, 9.58, 12.63], [4.19, 3.16, 12.64], [7.24, 3.16, 12.64], [1.91, 5.94, 13.2], [0.03, 9.44, 13.21], [3.78, 9.44, 13.21], [1.91, 1.62, 13.24], [5.72, 9.39, 13.6], [7.59, 1.57, 13.63], [3.84, 1.57, 13.63], [5.72, 5.07, 13.63], [3.43, 7.84, 14.2], [0.38, 7.84, 14.2], [5.72, 1.43, 14.21], [0.26, 10.74, 14.64], [3.55, 10.74, 14.64], [0.26, 5.24, 15.0], [3.55, 5.24, 15.0], [5.72, 6.93, 15.43], [3.43, 2.34, 15.44], [0.38, 2.34, 15.44], [5.72, 10.57, 16.01], [7.59, 7.07, 16.01], [3.84, 7.07, 16.01], [5.72, 3.89, 16.04], [1.91, 7.12, 16.41], [0.03, 3.93, 16.43], [3.78, 3.93, 16.43], [1.91, 0.44, 16.44], [4.19, 8.66, 17.0], [7.24, 8.66, 17.0], [1.91, 4.07, 17.01], [7.36, 5.77, 17.45], [4.08, 5.77, 17.45], [7.36, 0.27, 17.8], [4.08, 0.27, 17.8], [1.91, 9.58, 18.24], [4.19, 3.16, 18.25], [7.24, 3.16, 18.25], [1.91, 5.94, 18.81], [0.03, 9.44, 18.81], [3.78, 9.44, 18.81], [1.91, 1.62, 18.84], [5.72, 9.39, 19.21], [7.59, 1.57, 19.24], [3.84, 1.57, 19.24], [5.72, 5.07, 19.24], [3.43, 7.84, 19.81], [0.38, 7.84, 19.81], [5.72, 1.43, 19.82], [0.26, 10.74, 20.25], [3.55, 10.74, 20.25], [0.25, 5.24, 20.62], [3.56, 5.24, 20.62], [5.72, 6.97, 21.09], [3.43, 2.35, 21.05], [0.38, 2.35, 21.05], [5.72, 10.52, 21.61], [7.61, 7.05, 21.6], [3.82, 7.05, 21.6], [5.72, 3.85, 21.64], [1.91, 7.06, 22.05], [0.01, 3.92, 22.09], [3.8, 3.92, 22.09], [1.91, 0.41, 21.99], [4.06, 8.73, 22.52], [7.37, 8.73, 22.52], [1.91, 4.11, 22.59], [7.32, 5.77, 23.07], [4.11, 5.77, 23.07], [7.38, 0.37, 23.35], [4.05, 0.37, 23.35], [1.9, 9.67, 23.91], [4.07, 3.13, 23.88], [7.36, 3.13, 23.88], [1.9, 5.87, 24.41], [0.05, 9.28, 24.41], [3.76, 9.28, 24.41], [1.91, 1.62, 24.84], [5.72, 9.3, 24.46], [7.55, 1.48, 24.78], [3.89, 1.48, 24.78], [5.72, 6.43, 25.0], [3.56, 7.61, 25.07], [0.25, 7.61, 25.07], [5.72, 1.53, 25.43], [0.1, 10.72, 25.87], [3.7, 10.72, 25.87], [5.71, 1.89, 44.58], [3.81, 0.77, 45.2], [3.81, 10.55, 43.17], [5.71, 3.67, 43.07], [5.71, 2.29, 41.14], [3.8, 0.89, 41.18], [3.8, 10.56, 39.23], [5.71, 3.67, 39.23], [5.71, 2.3, 37.3], [3.8, 0.92, 37.3], [3.8, 10.56, 35.37], [5.71, 3.67, 35.37], [5.71, 2.3, 33.43], [3.8, 0.92, 33.43], [3.81, 10.63, 31.43], [5.71, 3.57, 31.43], [5.71, 2.31, 29.36], [3.82, 0.88, 29.33], [3.79, 10.14, 27.61], [5.7, 3.86, 27.44], [5.71, 7.39, 44.58], [3.81, 6.27, 45.2], [3.81, 5.05, 43.17], [5.71, 9.17, 43.07], [5.71, 7.79, 41.14], [3.8, 6.39, 41.18], [3.8, 5.06, 39.23], [5.71, 9.17, 39.23], [5.71, 7.81, 37.3], [3.8, 6.42, 37.3], [3.8, 5.06, 35.37], [5.71, 9.17, 35.37], [5.71, 7.81, 33.43], [3.8, 6.42, 33.43], [3.8, 4.96, 31.58], [5.71, 9.23, 31.53], [5.71, 7.84, 29.64], [3.79, 6.48, 29.81], [3.77, 4.86, 28.22], [5.71, 8.8, 27.58], [1.9, 1.89, 44.58], [7.62, 0.77, 45.2], [7.62, 10.55, 43.17], [1.9, 3.67, 43.07], [1.9, 2.29, 41.14], [7.62, 0.89, 41.18], [7.61, 10.56, 39.23], [1.9, 3.67, 39.23], [1.9, 2.3, 37.3], [7.61, 0.92, 37.3], [7.61, 10.56, 35.37], [1.9, 3.67, 35.37], [1.9, 2.3, 33.43], [7.61, 0.92, 33.43], [7.61, 10.63, 31.43], [1.9, 3.57, 31.43], [1.9, 2.26, 29.38], [7.6, 0.88, 29.33], [7.63, 10.14, 27.61], [1.89, 3.76, 27.42], [1.9, 7.39, 44.58], [7.62, 6.27, 45.2], [7.62, 5.05, 43.17], [1.9, 9.17, 43.07], [1.9, 7.79, 41.14], [7.62, 6.39, 41.18], [7.61, 5.06, 39.23], [1.9, 9.17, 39.23], [1.9, 7.81, 37.3], [7.61, 6.42, 37.3], [7.61, 5.06, 35.37], [1.9, 9.17, 35.37], [1.9, 7.81, 33.43], [7.61, 6.42, 33.43], [7.61, 4.96, 31.58], [1.9, 9.25, 31.56], [1.9, 7.86, 29.68], [7.62, 6.48, 29.81], [0.01, 4.86, 28.22], [1.9, 8.82, 27.64]], "largest_force_eV_per_A": 0.047}, "notes_on_the_results": {"warnings": ["The joined cell has rearranged, moving an atom of Sr in SrTa₂O₆ by 1.4 Å, and another search could end elsewhere.", "Alone, the slab of SrTa₂O₆ has rearranged, moving an atom of Sr by 1.6 Å, much as in the joined cell. Its bare levels are that slab's, and the work is measured against it."]}, "run_times": ["structure search with the learned potential PET-MAD and D3 (206 atoms): 418 s on 16 vCPUs (Intel Xeon).", "r²SCAN+rVV10 potentials and edges of a bulk crystal in our DFT code, 2 runs (2 to 36 atoms): 10 to 12 s each on 16 vCPUs (AMD EPYC).", "HSE06 band edges of a bulk crystal in our DFT code (36 atoms): 20 s on 60 vCPUs (AMD EPYC).", "HSE06 band edges of a bulk crystal in our DFT code (2 atoms): 4 s on 16 vCPUs (AMD EPYC).", "r²SCAN+rVV10 relaxation of a slab in our DFT code, 3 runs (80 to 206 atoms): 54 to 1,046 s each on 16 vCPUs (Intel Xeon).", "r²SCAN+rVV10 single point of a slab in our DFT code, 3 runs (80 to 206 atoms): 19 to 248 s each on 16 vCPUs (AMD EPYC)."]}